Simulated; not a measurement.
{"formula": "Zr2Rh5Si", "space_group": "Pbam", "property": "Bader charges", "method": {"name": "r²SCAN, with Bader's analysis of the density", "program": "our DFT code", "known_error": "In our tests on over 100 crystals, our DFT code's and VASP's mean charges of an element differed by 0.01 e in the median, and by about 0.3 e at most, in perchlorates, where our DFT code's match a calculation with all the electrons."}, "notes": ["Sites are numbered by element in the order of the structure's list, and are given only where an element's atoms differ by 0.05 e or more.", "A Bader charge is not an oxidation state: in a salt it's usually smaller, and in an alloy it also counts how the atoms share the space.", "Our own script averages the atoms' charges, and gives any maximum of the density on a bond between two like atoms of a non-metal or metalloid to those atoms.", "Electrons between the atoms, as in an electride, count as an atom's unless the density has a maximum there."], "values": {"mean_charges_e": {"Zr": 1.75, "Rh": -0.78, "Si": 0.43}, "charges_of_unlike_sites_e": {"Rh1": -0.74, "Rh2": -0.84, "Rh3": -0.75}, "mean_basin_volumes_Å3": {"Zr": 11.7, "Rh": 16.9, "Si": 12.1}}, "structure": {"cell": {"a": 5.543, "b": 10.829, "c": 3.999}, "sites": [["Zr", "4g", 0.1789, 0.1406, 0], ["Rh", "2b", 0, 0, 0.5], ["Rh", "4g", 0.1816, 0.3972, 0], ["Rh", "4h", 0.0681, 0.7417, 0.5], ["Si", "2d", 0, 0.5, 0.5]], "relaxed_in": "r²SCAN", "starting_structure": "a guess, made by putting other elements into another crystal's structure, and relaxing or resizing it with learned potentials"}, "ground_state": {"method": "r²SCAN", "program": "our DFT code", "energy_above_hull_meV_per_atom": 0, "magnetic_order": "none"}, "run_times": {"this_property": ["Our DFT code, r²SCAN single point with Bader charges (16 atoms, 378 k-points): 23 s on 16 vCPUs (AMD EPYC)."]}}